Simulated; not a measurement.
{"formula": "Hg3HfSe2F6", "space_group": "P-3m1", "property": "band gap", "method": {"name": "HSE06, without phonons or spin–orbit coupling, but for the values that name the coupling", "program": "dft", "known_error": "In our tests on crystals other than halides to which it gave 4 to 6 eV, HSE06 missed 14 measured band gaps by 0.4 eV on average, nearly always too narrow, and 28 edges of absorption by as much, either way."}, "notes": ["The change that spin–orbit coupling makes to the gap is from HSE06 made self-consistent with it."], "structure": {"cell": {"a": 7.302, "c": 5.025}, "sites": [["Hg", "3e", 0.5, 0, 0], ["Hf", "1b", 0, 0, 0.5], ["Se", "2d", "1/3", "2/3", 0.2685], ["F", "6i", 0.1313, 0.8687, 0.7248]], "relaxed_in": "r²SCAN", "starting_structure": "a guess, made by putting other elements into another crystal's structure, and relaxing or resizing it with learned potentials"}, "values": {"band_gap_eV": 4.43, "gap_type": "indirect", "valence_top_at": "M", "conduction_bottom_at": "Γ", "least_direct_gap_eV": 4.83, "least_direct_gap_at": "Γ", "band_gap_with_spin_orbit_eV": 4.46, "least_direct_gap_with_spin_orbit_eV": 4.85}, "ground_state": {"method": "r²SCAN", "program": "dft", "energy_above_hull_meV_per_atom": 0, "band_gap_eV": 3.74, "band_gap_with_spin_orbit_eV": 3.76, "magnetic_order": "none"}, "run_times": {"this_property": ["HSE06 single point with band energies, 2 runs (12 atoms): 8 s (18 k-points, bands at 1 k-point) and 28 s (36 k-points, bands at 4 k-points) on 16 vCPUs.", "HSE06+SOC single point with band energies (12 atoms, 18 k-points, bands at 1 k-point): 74 s on 16 vCPUs (AMD EPYC).", "Together these used 29 vCPU-minutes."]}}